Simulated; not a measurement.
{"reaction": "Rh(C2H4)(acac) + SiH2Cl2 → Rh(SiH2Cl)(C2H4)(acac)Cl", "what": "Oxidative addition in the gas: the metal inserts into the Si–Cl bond of SiH2Cl2.", "abbreviations": {"acac": "acetylacetonate, C5H7O2"}, "about": "One reaction of two uncharged molecules in the gas. The first is a precursor for atomic layer or chemical vapour deposition, a fragment of one or the product of its earlier exchanges, and the other a co-reactant, etchant, by-product or radical that it may meet. Such reactions run where doses overlap, and are only analogues of those on a surface. The reaction was listed by rule, so the same pair may react faster in another way, and its molecules may never have been made. Each is taken as a monomer, though some, such as BH3 and many of Al's, dimerise. Formulas show which atoms are joined, and no multiple bonds.", "method": {"program": "PySCF 2.15.1, in Gaussian basis sets with density fitting. Elements beyond Kr have scalar-relativistic core potentials, and lighter ones no relativity.", "search": "The learned potential OrbMol-v2 searched each molecule's shapes, conformers and spins. It sought the path from random guesses with the bonds half made, and by drawing the free molecules together, and followed each saddle down on both sides. Isomers of one complex are taken to interconvert freely.", "structures": "The lowest few forms of each molecule and the lowest path's saddles were relaxed in ωB97X-D3(BJ), in def2-TZVP with def2-SVP on C and H. So were that path's intermediates, and the reactants' complex and the deepest one where the potential binds them by over 34 kJ/mol, in one whole spin. That functional also gave the harmonic vibrations (by finite differences), the dipoles, the Mayer bond orders and the Hirshfeld charges, whose free atoms are spherical, spin-restricted Hartree–Fock ones.", "energies": "Single points on those structures in def2-TZVPD, with no counterpoise correction. ωB97M-V is the main method, and each molecule has the spin that is lowest in it. Open shells are unrestricted, and so is a singlet saddle, pair's complex or molecule with a partly filled d shell, where ωB97X-D3(BJ) finds that lower. Those states were tested for stability only in that functional, from which the others start. The d⁰ molecules of Cr, Ru and Os were tested too, unless a doubt says otherwise, but are taken as open shells only where all four functionals prefer that by 8 kJ/mol or more, since exact exchange favours it. Other singlet molecules are restricted and untested. r²SCAN has no exact exchange, and usually puts barriers too low. Spin–orbit coupling is left out, but for the levels of free O, OH and halogen atoms, which are from separate first-order PBE0 runs in our DFT code.", "thermal_terms": "Ideal gases at 1 bar, of rigid rotors with unscaled harmonic vibrations, each in one conformer. The entropy of modes under about 100 cm⁻¹ is damped by Grimme's formula. All the methods share these terms.", "rates": "Transition-state theory from the free reactants over each saddle, with Eckart's tunnelling. That is in series with their meeting, as hard spheres 5 Å across, and with the products' parting, by detailed balance with such a meeting (or for a single product, with its falling apart at kT/h). They're forward rates, in the limit of high pressure, with any complex in a steady state. An error of 10 kJ/mol changes one eightfold at 300 °C. The shared entropies' error can be tenfold too, and isn't in the spread."}, "known_errors": ["Against measurements on small molecules, ωB97M-V missed three of our five marks. Its reaction enthalpies are off by 7 kJ/mol on average (8%) in 27 cases with no transition metal, which passed, and by 20 (24%) in 14 with one, which missed. Its 16 rates of abstraction are off threefold on average, which passed. Its 12 other rates are off twentyfold, and their changes between like cases by 106%, which missed. The worst are its only two of transition metals: Ti(NMe2)4 with NH3 is ten million times too slow, for no known reason, and Fe(CO)4 with H2, which changes spin, 20,000 times too fast. Its 20 activation energies are off by 7 kJ/mol (42%), which missed. In that order CCSD(T), which lacks that Ti case, is off by 6%, 16%, elevenfold, eightfold and 21%. Four more cases have no calculated rate. Nearly all the rates are of silanes and germanes, and none is of Mo, W, Ru, Rh or Ir, nor of an exchange between centres, a silylation, an addition to an oxo or a transfer of O.", "In 47 random cases with a rate, most of them small, a separate search from other random starts gave one over ten times higher in 1 (2%), by 300,000 times, and over ten times lower in 2.", "DFT refines only the potential's lowest saddle for a stage, unless that fails. "], "molecules": {"Rh(C2H4)(acac)": {"spin": "singlet", "other_spins_over_it_kJ_mol": {"triplet": {"ωB97M-V": 33.1, "PW6B95-D3(BJ)": 39.2, "PBE0-D3(BJ)": 32.6, "r²SCAN-D4": 37.9}}, "charges_e": ["Rh +0.33"], "dipole_D": 1.58, "symmetry_number": 1}, "SiH2Cl2": {"spin": "singlet", "reacting_bonds": ["Si–Cl 2.04 Å, order 1.18"], "charges_e": ["Si +0.35"], "dipole_D": 1.23, "symmetry_number": 2}, "Rh(SiH2Cl)(C2H4)(acac)Cl": {"spin": "singlet", "reacting_bonds": ["Rh–Si 2.28 Å, order 0.87", "Rh–Cl 2.32 Å, order 0.76"], "charges_e": ["Rh +0.35"], "dipole_D": 4.12, "symmetry_number": 1}}, "the_parted_bond_in_the_product": "Si–Cl 2.51 Å, order 0.39", "reaction_enthalpy_at_298_K_kJ_mol": {"ωB97M-V": -117.5, "PW6B95-D3(BJ)": -122.6, "PBE0-D3(BJ)": -125.8, "r²SCAN-D4": -142.3, "range": "24.8 kJ/mol, 20% of their mean size", "signs": "agree"}, "of_which_zero_point_kJ_mol": 7.7, "reaction_entropy_at_298_K_J_mol_K": -183.7, "ωB97M-V_reaction_free_energy_at_1_bar_kJ_mol": {"100 °C": -48.4, "200 °C": -29.4, "300 °C": -10.6, "400 °C": 8.1}, "paths": [{"whole_spin": "singlet", "tries": 104, "path": "The lowest found. A lower one may exist.", "stages": [{"saddle_between": "the reactants' complex and the product, by descents on the potential, whose saddle is like this one", "imaginary_mode_cm-1": "30i", "enthalpy_over_the_free_reactants_at_298_K_kJ_mol": {"ωB97M-V": -81.8, "PW6B95-D3(BJ)": -88.6, "PBE0-D3(BJ)": -91.1, "r²SCAN-D4": -103.2, "range": "21.4 kJ/mol, 23% of their mean size", "signs": "agree"}, "of_which_zero_point_kJ_mol": 5.4, "entropy_at_298_K_J_mol_K": -192.8, "parting": ["Si–Cl 2.14 Å, order 0.88"], "forming": ["Rh–Si 2.56 Å, order 0.47", "Rh–Cl 2.37 Å, order 0.52"], "charge_on_the_first_reactants_atoms_e": 0.07, "structure_Å": "Rh 0.00 0.00 0.00; C -1.77 1.19 0.05; H -1.78 1.70 1.01; H -1.87 1.83 -0.83; C -2.10 -0.16 -0.04; H -2.36 -0.73 0.86; H -2.42 -0.60 -0.99; C 0.57 -0.12 4.23; H 1.41 -0.39 4.87; H -0.30 -0.76 4.48; H 0.27 0.92 4.43; C 0.88 -0.27 2.76; O -0.08 0.05 1.99; C 2.16 -0.72 2.37; H 2.87 -0.93 3.17; C 2.58 -0.96 1.05; C 3.98 -1.47 0.81; H 4.53 -1.65 1.74; H 4.52 -0.74 0.19; H 3.92 -2.41 0.23; O 1.89 -0.78 0.01; Cl 2.12 2.55 -3.06; Si 1.00 1.86 -1.44; H 2.04 1.80 -0.39; H -0.04 2.88 -1.28; Cl 0.17 0.11 -2.36"}], "lowest_complexes_found": [{"what": "the reactants' complex", "enthalpy_over_the_free_reactants_at_298_K_kJ_mol": {"ωB97M-V": -171.6, "PW6B95-D3(BJ)": -171.1, "PBE0-D3(BJ)": -183.7, "r²SCAN-D4": -200.1, "range": "29.0 kJ/mol, 16% of their mean size", "signs": "agree"}, "entropy_at_298_K_J_mol_K": -181.4, "parting": ["Si–Cl 2.07 Å, order 1.10"], "forming": ["Rh–Si 2.23 Å, order 0.92", "Rh–Cl 3.39 Å, order 0.06"], "other_bonds_between_the_two": ["Rh–H 1.57 Å, order 0.65"], "charge_on_the_first_reactants_atoms_e": 0.16}]}], "rates": {"°C": [100, 200, 300, 400], "log10_rate_constant_cm3_per_molecule_and_s": {"ωB97M-V": [-9.6, -9.5, -9.6, -9.9], "PW6B95-D3(BJ)": [-9.6, -9.5, -9.5, -9.7], "PBE0-D3(BJ)": [-9.6, -9.5, -9.5, -9.6], "r²SCAN-D4": [-9.6, -9.5, -9.5, -9.5], "range": [0.0, 0.0, 0.1, 0.4]}, "ωB97M-V_log10_chance_per_collision": [0.0, 0.0, -0.1, -0.5], "ωB97M-V_limited_at_300_°C_by": "the reactants' meeting, so this is only a ceiling, and the need to line up can make the real rate far lower", "ωB97M-V_tunnelling_factor_at_the_highest_saddle": [1.0, 1.0, 1.0, 1.0]}, "doubts": ["A single product has to lose its energy in collisions, so at a reactor's low pressure the rate can be far lower, or the product may fall apart in another way.", "Some of these results are doubtful; see the notes after them."], "notes_on_the_results": {"doubts": ["Its highest saddle lies below the free reactants in electronic energy, where transition-state theory overstates the rate. No barrier was sought on the way into the complex before it.", "In the product the parted bond is only 0.47 Å longer than it was, so some of it remains, as a bridge or as in a σ complex."]}, "run_times": ["search over shapes, conformers and spins, with the learned potential OrbMol-v2, 2 runs (5 to 21 atoms): 13 to 115 s each on 4 vCPUs (AMD EPYC, Intel Xeon).", "ωB97X-D3(BJ) relaxations and vibrations, and single points in four functionals, in PySCF (21 atoms): 4,312 s on 8 vCPUs (AMD EPYC).", "ωB97X-D3(BJ) relaxations and vibrations, and single points in four functionals, in PySCF (5 atoms): 66 s on 4 vCPUs (AMD EPYC).", "search over shapes, conformers and spins, with the learned potential OrbMol-v2 (26 atoms): 138 s on 16 vCPUs (AMD EPYC).", "ωB97X-D3(BJ) relaxations and vibrations, and single points in four functionals, in PySCF (26 atoms): 5,651 s on 16 vCPUs (AMD EPYC).", "search for a reaction's path, with the learned potential OrbMol-v2 (26 atoms): 1,134 s on 16 vCPUs (AMD EPYC).", "ωB97X-D3(BJ) saddle search and vibrations, and single points in four functionals, in PySCF (26 atoms): 4,064 s on 16 vCPUs (AMD EPYC).", "ωB97X-D3(BJ) relaxation of a complex, its vibrations, and single points in four functionals, in PySCF (26 atoms): 3,263 s on 16 vCPUs (AMD EPYC)."]}